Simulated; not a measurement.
{"formula": "Sc7PBr12", "space_group": "R-3", "property": "effective masses", "method": {"name": "r²SCAN+rVV10 without spin–orbit coupling or phonons, as the bare bands' conductivity masses, averaged over each edge's carriers at 300 K", "program": "The DFT code and BoltzTraP2 26.3.1", "known_error": "Our tests don't cover masses that fail their checks, or that are from a gap under 0.1 eV."}, "caution": "Some of these results are doubtful; see the notes after them.", "structure": {"cell": {"a": 13.797, "c": 9.287}, "sites": [["Sc", "3a", 0, 0, 0], ["Sc", "18f", 0.0463, 0.164, 0.3516], ["P", "3b", 0, 0, 0.5], ["Br", "18f", 0.022, 0.5871, 0.1633], ["Br", "18f", 0.0514, 0.1803, 0.837]], "relaxed_in": "r²SCAN+rVV10", "starting_structure": "a guess, made by putting other elements into another crystal's structure, and relaxing or resizing it with learned potentials"}, "values": {"electron_mass_mₑ": null, "hole_mass_mₑ": null}, "ground_state": {"method": "r²SCAN+rVV10", "program": "dft", "energy_above_hull_meV_per_atom": 0, "magnetic_order": "none"}, "notes_on_the_results": {"notes": ["Carrier masses, by BoltzTraP2 on the DFT code's bands in r²SCAN+rVV10 without spin–orbit coupling, whose gap is 0.09 eV. They are averaged over the carriers in all of a band edge's valleys at 300 K, with one relaxation time. Below, k is in the reciprocal axes of the conventional cell. The figures in these notes are only a guide, and aren't given as values.", "Electrons, whose edge lies at the zone-boundary point k = (0.5, 0, 0.5): 5.37 mₑ in the ab plane and 0.49 along c, with a harmonic mean of 1.24. Their density-of-states mass, with all bands and valleys, is 4.09 mₑ. At the edge's own wavevector, the next band lies 0.25 eV higher. Among the states within 0.1 eV of the edge, that vertical distance falls to about 0.18 eV.", "Holes, whose edge lies at the zone-boundary point k = (0.5, 0, 0.5): 1.27 mₑ in the ab plane and 1.05 along c, with a harmonic mean of 1.19. Their density-of-states mass, with all bands and valleys, is 3.11 mₑ. At the edge's own wavevector, the next band lies 0.27 eV lower. Among the states within 0.1 eV of the edge, that vertical distance falls to about 0.02 eV.", "With a gap under 0.1 eV the masses are unsure, since a slight error in the levels could close it, or change a light mass greatly.", "The remaining notes are on the crystal's structure and ground state.", "In r²SCAN+rVV10, a gap as narrow as this crystal's is often half the real one, or less."]}, "run_times": {"this_property": ["r²SCAN+rVV10 single point with band energies, 6 runs (20 atoms, 5×5×5 k-mesh): from 24 s (bands at 219 k-points) to 70 s (bands at 320 k-points) on 16 vCPUs, summing to 4.5 min.", "BoltzTraP2, band interpolation and Boltzmann transport (20 atoms, 6 bands, 654 irreducible k-points): 16 s on 4 vCPUs (AMD EPYC).", "Together these used 73 vCPU-minutes."]}}